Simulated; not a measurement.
{"reaction": "C6H5NH2 + cyclo[CH2SiH2CH2SiH2] → C6H5NHSiH2CH2SiH2CH3", "site": "cyclo[CH2SiH2CH2SiH2] stands for a carbosilane ring of two Si. The surface is a low-k SiOCH.", "what": "Exchange, which opens the ring. It breaks H–N and Si–C, and makes H–C and Si–N.", "about": "In area-selective deposition, unwanted growth often starts at a few sites or flaws of the surface that should stay bare. This is one first reaction at such a site, of a precursor, a fragment of one, an inhibitor, a co-reactant or a by-product. The second reactant is a small molecule that stands for one site of a surface, and its other groups only cap the bonds that would go on into the solid. It's free in the gas, so it lacks the solid's stiffness, crowding and neighbouring sites, and a cap that bends round and binds can set a value or a trend. Each molecule is taken as a monomer, though some dimerise, as many of Al's do. The entropies and rates are those of two free molecules, so they don't give a chance of sticking to a surface. The reaction was listed by rule, so the same pair may react faster in another way, and its molecules may never have been made. A complex may be held by a cap, and needn't be the lowest. Formulas show which atoms were joined at the start, and no multiple bonds.", "method": {"program": "PySCF 2.15.1, in Gaussian basis sets with density fitting. Elements beyond Kr have scalar-relativistic core potentials, and lighter ones no relativity.", "search": "The learned potential OrbMol-v2 searched each molecule's shapes, conformers and spins. It sought the path from random guesses with the bonds half made, and by drawing the free molecules together, and followed each saddle down on both sides. Isomers of one complex are taken to interconvert freely.", "structures": "The lowest few forms of each molecule and the lowest path's saddles were relaxed in ωB97X-D3(BJ), in def2-TZVP with def2-SVP on C and H. So were that path's intermediates, and the reactants' complex and the deepest one where the potential binds them by over 34 kJ/mol, in one whole spin. That functional also gave the harmonic vibrations (by finite differences), the dipoles, the Mayer bond orders and the Hirshfeld charges, whose free atoms are spherical, spin-restricted Hartree–Fock ones.", "energies": "Single points on those structures in def2-TZVPD, with no counterpoise correction. ωB97M-V is the main method, and each molecule has the spin that is lowest in it. Open shells are unrestricted, and so is a singlet saddle, pair's complex or molecule with a partly filled d shell, where ωB97X-D3(BJ) finds that lower. Those states were tested for stability only in that functional, from which the others start. The d⁰ molecules of Cr, Ru and Os were tested too, unless a doubt says otherwise, but are taken as open shells only where all four functionals prefer that by 8 kJ/mol or more, since exact exchange favours it. Other singlet molecules are restricted and untested. r²SCAN has no exact exchange, and usually puts barriers too low. Spin–orbit coupling is left out, but for the levels of free O, OH and halogen atoms, which are from separate first-order PBE0 runs in our DFT code.", "thermal_terms": "Ideal gases at 1 bar, of rigid rotors with unscaled harmonic vibrations, each in one conformer. The entropy of modes under about 100 cm⁻¹ is damped by Grimme's formula. All the methods share these terms.", "rates": "Transition-state theory from the free reactants over each saddle, with Eckart's tunnelling. That is in series with their meeting, as hard spheres 5 Å across, and with the products' parting, by detailed balance with such a meeting (or for a single product, with its falling apart at kT/h). They're forward rates, in the limit of high pressure, with any complex in a steady state. An error of 10 kJ/mol changes one eightfold at 300 °C. The shared entropies' error can be tenfold too, and isn't in the spread."}, "known_errors": ["Against measurements on small molecules, ωB97M-V missed three of our five marks. Its reaction enthalpies are off by 7 kJ/mol on average (8%) in 27 cases with no transition metal, which passed, and by 20 (24%) in 14 with one, which missed. Its 16 rates of abstraction are off threefold on average, which passed. Its 12 other rates are off twentyfold, and their changes between like cases by 106%, which missed. The worst are its only two of transition metals: Ti(NMe2)4 with NH3 is ten million times too slow, for no known reason, and Fe(CO)4 with H2, which changes spin, 20,000 times too fast. Its 20 activation energies are off by 7 kJ/mol (42%), which missed. In that order CCSD(T), which lacks that Ti case, is off by 6%, 16%, elevenfold, eightfold and 21%. Four more cases have no calculated rate. Nearly all the rates are of silanes and germanes, and none is of Mo, W, Ru, Rh or Ir, nor of an exchange between centres, a silylation, an addition to an oxo or a transfer of O.", "In 47 random cases with a rate, most of them small, a separate search from other random starts gave one over ten times higher in 1 (2%), by 300,000 times, and over ten times lower in 2.", "DFT refines only the potential's lowest saddle for a stage, unless that fails. ", "No site's model was checked against a measurement on a surface. So a small difference between two sites may be chance."], "molecules": {"C6H5NH2": {"spin": "singlet", "reacting_bonds": ["H–N 1.01 Å, order 0.98"], "dipole_D": 1.51, "symmetry_number": 1}, "cyclo[CH2SiH2CH2SiH2]": {"spin": "singlet", "reacting_bonds": ["Si–C 1.89 Å, order 1.03"], "charges_e": ["Si +0.34"], "dipole_D": 0.4, "symmetry_number": 2}, "C6H5NHSiH2CH2SiH2CH3": {"spin": "singlet", "reacting_bonds": ["H–C 1.10 Å, order 0.94", "Si–N 1.74 Å, order 1.05"], "charges_e": ["Si +0.37"], "dipole_D": 0.35, "symmetry_number": 1}}, "the_parted_bond_in_the_product": "H–N 4.53 Å, order 0.00", "reaction_enthalpy_at_298_K_kJ_mol": {"ωB97M-V": -142.1, "PW6B95-D3(BJ)": -135.2, "PBE0-D3(BJ)": -138.4, "r²SCAN-D4": -141.2, "range": "6.9 kJ/mol, 5% of their mean size", "signs": "agree"}, "of_which_zero_point_kJ_mol": 5.4, "reaction_entropy_at_298_K_J_mol_K": -153.3, "ωB97M-V_reaction_free_energy_at_1_bar_kJ_mol": {"100 °C": -83.8, "200 °C": -67.0, "300 °C": -50.0, "400 °C": -33.1}, "paths": [{"whole_spin": "singlet", "tries": 176, "path": "The lowest found. A lower one may exist.", "stages": [{"imaginary_mode_cm-1": "353i", "enthalpy_over_the_free_reactants_at_298_K_kJ_mol": {"ωB97M-V": 135.4, "PW6B95-D3(BJ)": 139.6, "PBE0-D3(BJ)": 131.2, "r²SCAN-D4": 134.6, "range": "8.4 kJ/mol, 6% of their mean size", "signs": "agree"}, "of_which_zero_point_kJ_mol": 0.5, "entropy_at_298_K_J_mol_K": -173.3, "parting": ["H–N 1.07 Å, order 0.75", "Si–C 2.55 Å, order 0.42"], "forming": ["H–C 1.88 Å, order 0.25", "Si–N 1.91 Å, order 0.67"], "charge_on_the_first_reactants_atoms_e": 0.33, "structure_Å": "N 0.00 0.00 0.00; H -0.61 0.59 0.56; H 0.67 -0.51 0.65; C -0.72 -0.79 -0.97; C -0.16 -1.98 -1.42; H 0.80 -2.31 -1.01; C -0.82 -2.74 -2.38; H -0.39 -3.67 -2.73; C -2.05 -2.30 -2.89; H -2.57 -2.89 -3.65; C -2.60 -1.10 -2.44; H -3.56 -0.75 -2.84; C -1.94 -0.34 -1.48; H -2.37 0.61 -1.13; C 2.18 2.39 0.35; H 3.23 2.52 0.03; H 1.66 3.35 0.25; Si 2.17 1.49 2.01; H 3.08 2.14 3.01; H 0.78 1.65 2.57; C 2.38 -0.19 1.37; H 2.13 -1.02 2.06; H 3.38 -0.38 0.95; Si 1.47 1.01 -0.68; H 2.32 0.09 -1.45; H 0.62 1.66 -1.74"}]}], "rates": {"°C": [100, 200, 300, 400], "log10_rate_constant_cm3_per_molecule_and_s": {"ωB97M-V": [-34.5, -30.5, -27.8, -25.9], "PW6B95-D3(BJ)": [-35.1, -30.9, -28.2, -26.2], "PBE0-D3(BJ)": [-33.9, -30.0, -27.4, -25.6], "r²SCAN-D4": [-34.4, -30.4, -27.7, -25.9], "range": [1.2, 0.9, 0.8, 0.6]}, "ωB97M-V_log10_chance_per_collision": [-25.0, -21.0, -18.4, -16.6], "ωB97M-V_limited_at_300_°C_by": "a saddle", "ωB97M-V_tunnelling_factor_at_the_highest_saddle": [1.1, 1.1, 1.0, 1.0]}, "run_times": ["search over shapes, conformers and spins, with the learned potential OrbMol-v2, 2 runs (12 to 14 atoms): 24 to 27 s each on 4 vCPUs (AMD EPYC).", "ωB97X-D3(BJ) relaxations and vibrations, and single points in four functionals, in PySCF, 2 runs (12 to 14 atoms): 348 to 452 s each on 4 vCPUs (AMD EPYC).", "search over shapes, conformers and spins, with the learned potential OrbMol-v2 (26 atoms): 131 s on 16 vCPUs (AMD EPYC).", "ωB97X-D3(BJ) relaxations and vibrations, and single points in four functionals, in PySCF (26 atoms): 3,015 s on 8 vCPUs (AMD EPYC).", "search for a reaction's path, with the learned potential OrbMol-v2, 2 runs (26 atoms): 502 to 789 s each on 16 vCPUs (AMD EPYC, Intel Xeon).", "ωB97X-D3(BJ) saddle search and vibrations, and single points in four functionals, in PySCF (26 atoms): 2,286 s on 8 vCPUs (AMD EPYC)."]}